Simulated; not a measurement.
{"material": "Fm-3m Pd(111) on P3₁21 Se(10-10)", "family": "metals on semiconductors and insulators", "design": {"substrate": "Se", "film": "Pd", "fit": 1}, "method": "One abrupt interface between two stoichiometric slabs in vacuum, at 0 K, with the film strained to the substrate. Indices are on the axes of each space group's standard setting. Each crystal was relaxed beforehand in r²SCAN+rVV10 in VASP. The learned potential PET-MAD ranked its faces and endings, and with D3 chose the arrangement, and but for magnetic metals and some other magnets set the film's thinning and inner displacements and each slab's far face, which DFT holds as they are. r²SCAN+rVV10 in our DFT code (PAW, 480 eV, dipole correction) relaxed up to 6 Å on each side of the interface, and the same atoms of each slab alone, for up to three pairs of endings. The values are those of the pair with the highest work of separation less the cost of its two cuts, which is the potential's less what the bare slabs gain in DFT. Band edges are those of the unstrained bulk crystals in HSE06, plus any spin–orbit shift from r²SCAN in VASP, lined up by the atoms' potentials in each slab's middle, and followed to the interface along any field there.", "check_against_measurements": {"summary": "The barriers were compared with published measurements on 249 pairs, whatever face was measured and with a pair's two barriers related by its measured gap, and were 0.45 eV off for electrons and 0.53 for holes (root mean square), with the largest misses on wide gaps. Their differences between two substrates under one metal beat predicting none, though for electrons only narrowly without the gaps of over 5 eV, but those between two metals on one substrate didn't: they were 0.44 eV off against 0.38, though 70% of those measured at 0.2 eV or more had the right sign. The works were compared with those of 62 pairs, mostly from liquid drops on ceramics or glass and then raised by 28% (the median by which the solid metals' calculated surface energies exceed their liquids' measured surface tensions), and were 0.76 J/m² too high on average, most of all on nitrides, SiC and diamond, and their differences were worse than predicting none (1.04 against 0.54 J/m²). The dipole is unchecked. Where two metals' barriers were calculated to differ by 0.65 eV or more, the measured difference was typically a third of that, so a ranking of metals is the calculation's, and may not hold in real contacts. The 25 electron barriers that were calculated at 0.6 eV or less, with 1.5 eV or more for holes, were 0.5 eV too low on average. About a fifth of the library was added after this comparison: most of its magnets, ordered alloys and semimetals, every crystal of over 24 atoms, and those with Pr, Nd or a noble gas. Eleven electron barriers with those metals, seven of them Cr's, were then 0.77 eV off, or 0.43 without Cr on BN, which was 2.2 eV too low. Three more were stopped unfinished.", "properties": {"electron barrier": {"bar": "missed, with an error in a change of substrate of 0.63 eV, against a bar of 0.40 and 1.31 for predicting no change", "least_change_taken_as_resolved": "0.65 eV"}, "hole barrier": {"bar": "missed, with an error in a change of substrate of 0.80 eV, against a bar of 0.40 and 1.71 for predicting no change", "least_change_taken_as_resolved": "0.8 eV"}}, "failed": {"a barrier's change between two metals on one substrate": "an error of 0.44 eV, against a bar of 0.40 and 0.38 for predicting no change", "work of separation": "an error in a change of 1.04 J/m², against a bar of 0.45 and 0.54 for predicting no change"}}, "known_limit": "Against measurements of liquid metals on crystals with a gap, this method's works of separation did worse than predicting no change. They are those of ideal, clean faces, and can be many times the measured ones, above all on diamond, SiC and nitrides.", "warnings": ["Nothing tests how far the two crystals would react in time, or whether this interface could be grown. Other faces, endings or oxygen contents can give very different values."], "caution": "Some of these results are doubtful; see the notes after them.", "substrate": {"formula": "Se", "space_group": "P3_121", "lattice_lengths_A": [4.312, 4.312, 5.031], "face": "(10-10)", "cells_in_the_ending": 1, "outer_planes_before_relaxing": "Se, Se at 0.9 Å, Se at 1.7 Å", "hse06_gap_eV": 1.57, "r2scan_rvv10_gap_without_spin_orbit_coupling_eV": 1.09, "spin_orbit_coupling_included": true, "bare_ionisation_energy_eV": 5.42, "bare_electron_affinity_eV": 3.84}, "film": {"formula": "Pd", "space_group": "Fm-3m", "lattice_lengths_A": [3.897, 3.897, 3.897], "face": "(111)", "cells_in_the_ending": 1, "outer_planes_before_relaxing": "Pd, Pd at 2.3 Å", "note": "The lattice lengths are the unstrained crystal's, and the bare levels the strained film's.", "bare_work_function_eV": 5.31}, "fit": "13 cells of Pd(111) on 4 of Se(10-10), with [4-1-3] along [2-42-3], in 86.8 Å² and 150 atoms; the film is strained by +1.3% and +0.2% in the plane and −0.5% along its normal", "values": {"electron_barrier_eV": 1.01, "hole_barrier_eV": 0.56, "work_of_separation_J_per_m2": 1.93, "shortest_distance_across_A": 2.33, "interface_dipole_eV": 0.45}, "standard_errors": {}, "definitions": {"electron_barrier_eV": "The substrate's conduction edge less the Fermi level.", "hole_barrier_eV": "The Fermi level less the substrate's valence edge.", "work_of_separation_J_per_m2": "The energy to part the interface into two relaxed slabs, with the film still strained.", "shortest_distance_across_A": "The shortest distance between an atom of the substrate and one of the film.", "interface_dipole_eV": "How far joining raises the film's levels against the substrate's, from where a common vacuum level puts them."}, "search": ["the learned potential PET-MAD, with D3's dispersion, relaxed 32 placings, and has a work of separation of 2.12 J/m² for this one", "Se ends, before relaxing and in one cell of its face, in Se, Se at 0.9 Å, Se at 1.7 Å"], "other_endings": [], "bonding": "shortest distance across 2.33 Å (Pd–Se, the film's atom first); contacts within 1.17 times their covalent radii and 0.7 Å of both atoms' shortest: Pd–Se 21.9 per nm² at 2.33–3.01 Å", "structure": {"cell_A": [[8.624, 5.031, 0.0], [-8.624, 5.031, 0.0], [0.0, 0.0, 48.0]], "symbols": "Se Se Se Se Se Se Se Se Se Se Se Se Se Se Se Se Se Se Se Se Se Se Se Se Se Se Se Se Se Se Se Se Se Se Se Se Se Se Se Se Se Se Se Se Se Se Se Se Se Se Se Se Se Se Se Se Se Se Se Se Se Se Se Se Se Se Se Se Se Se Se Se Pd Pd Pd Pd Pd Pd Pd Pd Pd Pd Pd Pd Pd Pd Pd Pd Pd Pd Pd Pd Pd Pd Pd Pd Pd Pd Pd Pd Pd Pd Pd Pd Pd Pd Pd Pd Pd Pd Pd Pd Pd Pd Pd Pd Pd Pd Pd Pd Pd Pd Pd Pd Pd Pd Pd Pd Pd Pd Pd Pd Pd Pd Pd Pd Pd Pd Pd Pd Pd Pd Pd Pd Pd Pd Pd Pd Pd Pd", "substrate_atoms": 72, "positions_from_the_learned_potential_A": [[-1.71, 4.93, 7.21], [-3.13, 6.63, 7.99], [-1.69, 8.29, 8.9], [-3.86, 5.02, 11.09], [-0.98, 6.71, 11.93], [4.8, 3.35, 12.78], [-1.66, 5.03, 14.81], [-3.14, 6.71, 15.66], [-1.66, 8.39, 16.52], [-3.82, 5.03, 18.55], [-0.98, 6.71, 19.4], [4.8, 3.35, 20.25], [-1.66, 5.03, 22.28], [-3.09, 6.71, 23.15], [-1.69, 8.42, 24.01], [-4.93, 5.76, 25.88], [-2.53, 6.6, 27.88], [4.16, 3.96, 27.79], [-6.02, 4.93, 7.21], [1.18, 1.6, 7.99], [2.62, 3.26, 8.9], [-8.17, 5.02, 11.09], [-5.29, 6.71, 11.93], [0.49, 3.35, 12.78], [-5.98, 5.03, 14.81], [1.17, 1.68, 15.66], [2.65, 3.35, 16.52], [-8.13, 5.03, 18.55], [-5.29, 6.71, 19.4], [0.49, 3.35, 20.25], [-5.98, 5.03, 22.28], [1.18, 1.71, 23.06], [2.54, 3.4, 24.01], [0.2, 0.54, 25.92], [1.91, 1.79, 27.04], [0.8, 4.9, 27.71], [2.6, 4.93, 7.21], [1.18, 6.63, 7.99], [2.62, 8.29, 8.9], [0.46, 5.02, 11.09], [3.33, 6.71, 11.93], [0.49, 8.39, 12.78], [2.65, 5.03, 14.81], [1.17, 6.71, 15.66], [2.65, 8.39, 16.52], [0.49, 5.03, 18.55], [3.33, 6.71, 19.4], [0.49, 8.39, 20.25], [2.65, 5.03, 22.28], [1.16, 6.68, 23.12], [2.54, 8.38, 23.98], [-0.83, 5.87, 26.23], [2.71, 7.32, 27.35], [-0.35, 9.03, 27.8], [6.91, 4.93, 7.21], [5.5, 6.63, 7.99], [-1.69, 3.26, 8.9], [4.77, 5.02, 11.09], [-0.98, 1.68, 11.93], [-3.82, 3.35, 12.78], [6.96, 5.03, 14.81], [5.49, 6.71, 15.66], [-1.66, 3.35, 16.52], [4.8, 5.03, 18.55], [-0.98, 1.68, 19.4], [-3.82, 3.35, 20.25], [6.96, 5.03, 22.28], [5.49, 6.71, 23.11], [-1.78, 3.39, 24.02], [4.01, 5.76, 26.1], [-1.53, 2.17, 27.92], [-4.16, 4.04, 27.51], [-1.36, 2.24, 40.79], [6.16, 6.11, 38.56], [5.06, 4.94, 36.35], [-1.33, 2.21, 34.13], [6.2, 6.07, 31.9], [-2.97, 2.62, 29.7], [1.29, 3.02, 40.79], [0.19, 1.85, 38.56], [-0.91, 0.69, 36.35], [1.3, 3.0, 34.1], [0.21, 1.83, 31.79], [-0.18, 3.42, 29.44], [-8.0, 5.34, 40.79], [-0.47, 9.2, 38.56], [-1.57, 8.04, 36.35], [-7.98, 5.33, 34.1], [-0.45, 9.19, 31.85], [-0.87, 0.59, 29.55], [3.95, 3.79, 40.79], [2.84, 2.62, 38.56], [1.74, 1.46, 36.35], [3.95, 3.77, 34.13], [2.84, 2.59, 31.89], [2.49, 4.17, 29.6], [-5.34, 6.11, 40.79], [-6.44, 4.95, 38.56], [1.08, 8.82, 36.35], [-5.34, 6.1, 34.14], [-6.42, 4.95, 31.86], [1.78, 1.45, 29.49], [2.62, 8.43, 40.79], [1.52, 7.27, 38.56], [0.42, 6.11, 36.35], [2.63, 8.44, 34.14], [1.54, 7.28, 31.92], [1.19, 8.79, 29.61], [6.6, 4.56, 40.79], [5.5, 3.4, 38.56], [-4.23, 7.27, 36.35], [6.62, 4.55, 34.13], [5.51, 3.37, 31.95], [5.15, 4.94, 29.71], [-2.69, 6.89, 40.79], [-3.79, 5.72, 38.56], [-4.89, 4.56, 36.35], [-2.67, 6.87, 34.16], [-3.76, 5.69, 31.97], [-4.23, 7.21, 29.72], [-3.35, 4.18, 40.79], [-4.45, 3.01, 38.56], [3.07, 6.88, 36.35], [-3.32, 4.15, 34.15], [-4.42, 2.99, 31.94], [-4.88, 4.59, 29.71], [4.61, 6.5, 40.79], [3.51, 5.33, 38.56], [2.41, 4.17, 36.35], [4.63, 6.48, 34.14], [3.52, 5.33, 31.91], [3.1, 6.85, 29.68], [-0.04, 7.66, 40.79], [-1.14, 6.49, 38.56], [-2.24, 5.33, 36.35], [-0.01, 7.66, 34.14], [-1.09, 6.48, 31.96], [-1.56, 7.94, 29.68], [-0.7, 4.95, 40.79], [-1.8, 3.78, 38.56], [-2.9, 2.62, 36.35], [-0.67, 4.92, 34.13], [-1.74, 3.74, 31.92], [-2.17, 5.23, 29.78], [1.96, 5.72, 40.79], [0.85, 4.56, 38.56], [-0.25, 3.4, 36.35], [1.96, 5.71, 34.12], [0.89, 4.5, 31.84], [0.47, 6.14, 29.73]], "relaxed_positions_A": [[-1.71, 4.93, 7.21], [-3.13, 6.63, 7.99], [-1.69, 8.29, 8.9], [-3.86, 5.02, 11.09], [-0.98, 6.71, 11.93], [4.8, 3.35, 12.78], [-1.66, 5.03, 14.81], [-3.14, 6.71, 15.66], [-1.66, 8.39, 16.52], [-3.82, 5.03, 18.55], [-0.98, 6.71, 19.4], [4.8, 3.35, 20.25], [-1.66, 5.03, 22.28], [-3.12, 6.72, 23.1], [-1.72, 8.42, 24.02], [-4.87, 5.78, 25.83], [-2.5, 6.63, 27.9], [4.14, 3.95, 27.82], [-6.02, 4.93, 7.21], [1.18, 1.6, 7.99], [2.62, 3.26, 8.9], [-8.17, 5.02, 11.09], [-5.29, 6.71, 11.93], [0.49, 3.35, 12.78], [-5.98, 5.03, 14.81], [1.17, 1.68, 15.66], [2.65, 3.35, 16.52], [-8.13, 5.03, 18.55], [-5.29, 6.71, 19.4], [0.49, 3.35, 20.25], [-5.98, 5.03, 22.28], [1.16, 1.71, 23.04], [2.51, 3.41, 24.02], [0.21, 0.51, 25.91], [1.94, 1.75, 27.02], [0.76, 4.83, 27.71], [2.6, 4.93, 7.21], [1.18, 6.63, 7.99], [2.62, 8.29, 8.9], [0.46, 5.02, 11.09], [3.33, 6.71, 11.93], [0.49, 8.39, 12.78], [2.65, 5.03, 14.81], [1.17, 6.71, 15.66], [2.65, 8.39, 16.52], [0.49, 5.03, 18.55], [3.33, 6.71, 19.4], [0.49, 8.39, 20.25], [2.65, 5.03, 22.28], [1.15, 6.69, 23.08], [2.52, 8.4, 24.0], [-0.79, 5.89, 26.21], [2.73, 7.33, 27.29], [-0.34, 9.06, 27.75], [6.91, 4.93, 7.21], [5.5, 6.63, 7.99], [-1.69, 3.26, 8.9], [4.77, 5.02, 11.09], [-0.98, 1.68, 11.93], [-3.82, 3.35, 12.78], [6.96, 5.03, 14.81], [5.49, 6.71, 15.66], [-1.66, 3.35, 16.52], [4.8, 5.03, 18.55], [-0.98, 1.68, 19.4], [-3.82, 3.35, 20.25], [6.96, 5.03, 22.28], [5.48, 6.71, 23.08], [-1.79, 3.39, 24.02], [4.02, 5.76, 26.08], [-1.57, 2.19, 27.96], [-4.18, 4.08, 27.44], [-1.34, 2.19, 40.83], [6.18, 6.06, 38.6], [5.08, 4.89, 36.39], [-1.33, 2.18, 34.15], [6.18, 6.05, 31.94], [-2.97, 2.6, 29.77], [1.31, 2.96, 40.83], [0.21, 1.8, 38.6], [-0.89, 0.64, 36.39], [1.29, 2.96, 34.14], [0.19, 1.82, 31.81], [-0.17, 3.39, 29.49], [-7.98, 5.29, 40.83], [-0.45, 9.15, 38.6], [-1.55, 7.99, 36.39], [-7.98, 5.3, 34.12], [-0.47, 9.18, 31.89], [-0.86, 0.57, 29.56], [3.97, 3.74, 40.83], [2.86, 2.57, 38.6], [1.76, 1.41, 36.39], [3.94, 3.74, 34.17], [2.83, 2.57, 31.91], [2.47, 4.18, 29.64], [-5.32, 6.06, 40.83], [-6.42, 4.89, 38.6], [1.1, 8.76, 36.39], [-5.34, 6.07, 34.17], [-6.44, 4.93, 31.88], [1.81, 1.46, 29.49], [2.64, 8.38, 40.83], [1.54, 7.22, 38.6], [0.44, 6.06, 36.39], [2.63, 8.4, 34.16], [1.52, 7.26, 31.93], [1.17, 8.79, 29.62], [6.62, 4.51, 40.83], [5.52, 3.35, 38.6], [-4.21, 7.22, 36.39], [6.62, 4.52, 34.16], [5.5, 3.35, 32.0], [5.14, 4.94, 29.74], [-2.67, 6.83, 40.83], [-3.77, 5.67, 38.6], [-4.87, 4.51, 36.39], [-2.67, 6.83, 34.19], [-3.79, 5.68, 32.0], [-4.2, 7.22, 29.74], [-3.33, 4.13, 40.83], [-4.43, 2.96, 38.6], [3.09, 6.83, 36.39], [-3.33, 4.12, 34.18], [-4.45, 2.97, 31.96], [-4.87, 4.58, 29.7], [4.63, 6.45, 40.83], [3.53, 5.28, 38.6], [2.43, 4.12, 36.39], [4.63, 6.45, 34.17], [3.5, 5.31, 31.94], [3.08, 6.87, 29.66], [-0.02, 7.61, 40.83], [-1.12, 6.44, 38.6], [-2.22, 5.28, 36.39], [-0.01, 7.64, 34.17], [-1.11, 6.46, 31.99], [-1.54, 7.94, 29.73], [-0.68, 4.9, 40.83], [-1.78, 3.73, 38.6], [-2.88, 2.57, 36.39], [-0.67, 4.9, 34.17], [-1.77, 3.74, 31.96], [-2.18, 5.22, 29.8], [1.98, 5.67, 40.83], [0.87, 4.51, 38.6], [-0.23, 3.35, 36.39], [1.96, 5.69, 34.15], [0.87, 4.48, 31.88], [0.47, 6.12, 29.72]], "largest_force_eV_per_A": 0.024}, "notes_on_the_results": {"warnings": ["The joined cell has rearranged, moving an atom of Se in Se by 1.8 Å, and another search could end elsewhere.", "The crystals have begun to react or mix, and the values include that. These atoms have lost at least half of their shortest bonds to their own crystal, and are bonded to the other: 3 Se of Se (from Se to Pd)."]}, "run_times": ["structure search with the learned potential PET-MAD and D3 (150 atoms): 355 s on 16 vCPUs (AMD EPYC).", "r²SCAN+rVV10 potentials and edges of a bulk crystal in our DFT code (3 atoms): 14 s on 16 vCPUs (Intel Xeon).", "HSE06 band edges of a bulk crystal in our DFT code (3 atoms): 12 s on 16 vCPUs (AMD EPYC).", "r²SCAN+rVV10 relaxation of a slab in our DFT code, 3 runs (72 to 150 atoms): 59 to 686 s each on 16 vCPUs (Intel Xeon).", "r²SCAN+rVV10 single point of a slab in our DFT code, 3 runs (72 to 150 atoms): 43 to 2,690 s each on 16 vCPUs (AMD EPYC, Intel Xeon)."]}